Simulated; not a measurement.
{"formula": "Y2Au3Si", "space_group": "Fmmm", "property": "plasma frequency and Fermi velocity", "method": {"name": "r²SCAN", "program": "The DFT code and BoltzTraP2 26.3.1", "known_error": "In our tests on 28 metals, its plasma frequencies missed the measured ones by 13% in the median and were mostly too high, most of all in the magnets Fe and FeSn, at 1.7 and 2.6 times the measured."}, "notes": ["BoltzTraP2 interpolated the bands from 2552 irreducible k-points. The sums over the Fermi surface are at 300 K, without spin–orbit coupling. The plasma frequency is Drude's, unscreened. All electrons are taken to have one mean free path λ, which isn't calculated. Correlations that make electrons heavier are left out."], "values": {"plasma_frequency_eV": 3.7, "rms_fermi_velocity_1e5_m_per_s": 4.24, "resistivity_times_mean_free_path_1e-16_ohm_m2": 18.0, "lowest_plasma_frequency_eV": 2.97, "highest_plasma_frequency_eV": 4.04, "resistivity_times_mean_free_path_along_best_axis_1e-16_ohm_m2": 15.8, "resistivity_times_mean_free_path_along_worst_axis_1e-16_ohm_m2": 21.7}, "structure": {"cell": {"a": 7.214, "b": 8.973, "c": 15.611}, "sites": [["Y", "8f", 0.25, 0.25, 0.25], ["Y", "8g", 0.2395, 0, 0], ["Au", "8i", 0, 0, 0.176], ["Au", "16m", 0, 0.2366, 0.4128], ["Si", "8i", 0, 0, 0.3351]], "relaxed_in": "r²SCAN", "starting_structure": "a guess, made by putting other elements into a known structure and scaling its cell"}, "ground_state": {"method": "r²SCAN", "program": "dft", "energy_above_hull_meV_per_atom": 54, "magnetic_order": "none"}, "notes_on_the_results": {"notes": ["The plasma frequency is 4.04 eV along c, 3.97 along b and 2.97 along a, with a root mean square of 3.70. On their own k-mesh, these sums have 0.61 states per eV and atom at the Fermi level.", "The resistivity times λ is 15.8 × 10⁻¹⁶ Ω m² along b, 17.6 along c and 21.7 along a, with a harmonic mean of 18.0."]}, "run_times": {"this_property": ["r²SCAN single point with band energies, 11 runs (12 atoms, 189 k-points): from 12 s (bands at 60 k-points) to 44 s (bands at 851 k-points) on 16 vCPUs (AMD EPYC), summing to 5.4 min.", "BoltzTraP2, band interpolation and Boltzmann transport, 5 runs (12 atoms, 7 bands): from 3 s (60 irreducible k-points) to 35 s (2,552 irreducible k-points) on 4 vCPUs (Intel Xeon), summing to 59 s.", "Together these used 91 vCPU-minutes."]}}